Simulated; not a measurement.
{"formula": "Sr2Rh3IrGe4", "space_group": "P-4m2", "property": "plasma frequency and Fermi velocity", "method": {"name": "r²SCAN", "program": "The DFT code and BoltzTraP2 26.3.1", "known_error": "In our tests on 28 metals, its plasma frequencies missed the measured ones by 13% in the median and were mostly too high, most of all in the magnets Fe and FeSn, at 1.7 and 2.6 times the measured."}, "notes": ["BoltzTraP2 interpolated the bands from 276 irreducible k-points. The sums over the Fermi surface are at 300 K, without spin–orbit coupling. The plasma frequency is Drude's, unscreened. All electrons are taken to have one mean free path λ, which isn't calculated. Correlations that make electrons heavier are left out."], "values": {"plasma_frequency_eV": 4.01, "rms_fermi_velocity_1e5_m_per_s": 6.86, "resistivity_times_mean_free_path_1e-16_ohm_m2": 21.9, "lowest_plasma_frequency_eV": 3.46, "highest_plasma_frequency_eV": 4.92, "resistivity_times_mean_free_path_along_best_axis_1e-16_ohm_m2": 17.4, "resistivity_times_mean_free_path_along_worst_axis_1e-16_ohm_m2": 25.2}, "structure": {"cell": {"a": 4.194, "c": 10.846}, "sites": [["Sr", "2g", 0, 0.5, 0.2503], ["Rh", "1a", 0, 0, 0], ["Rh", "1b", 0.5, 0.5, 0], ["Rh", "1c", 0.5, 0.5, 0.5], ["Ir", "1d", 0, 0, 0.5], ["Ge", "2g", 0, 0.5, 0.6175], ["Ge", "2g", 0, 0.5, 0.8836]], "relaxed_in": "r²SCAN", "starting_structure": "a guess, made by putting other elements into another crystal's structure, and relaxing or resizing it with learned potentials"}, "ground_state": {"method": "r²SCAN", "program": "dft", "energy_above_hull_meV_per_atom": 0, "magnetic_order": "none"}, "notes_on_the_results": {"notes": ["The plasma frequency is 3.46 eV in the ab plane and 4.92 along c, with a root mean square of 4.01. On their own k-mesh, these sums have 0.25 states per eV and atom at the Fermi level.", "The resistivity times λ is 25.2 × 10⁻¹⁶ Ω m² in the ab plane and 17.4 along c, with a harmonic mean of 21.9."]}, "run_times": {"this_property": ["r²SCAN single point with band energies (10 atoms, 256 k-points, bands at 50 k-points): 31 s on 4 vCPUs (AMD EPYC).", "r²SCAN single point with band energies, 4 runs (10 atoms, 256 k-points): from 15 s (bands at 276 k-points) to 35 s (bands at 320 k-points) on 16 vCPUs (AMD EPYC), summing to 95 s.", "BoltzTraP2, band interpolation and Boltzmann transport, 3 runs (10 atoms, 8 bands): from 5 s (50 irreducible k-points) to 5 s (276 irreducible k-points) on 4 vCPUs (AMD EPYC), summing to 15 s.", "Together these used 28 vCPU-minutes."]}}